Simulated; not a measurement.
{"series": "Adsorption of the compounds MMe3 on Ge(100)-(2×1), with one Cl on each dimer atom", "what_changes": "the central atom M", "about": "These values are gathered from the members' own records, and the series may have further members that aren't given here. A pair of members is compared in the methods that have both. The methods disagree on it if two put it in opposite orders, each by more than any stated margin, and it's otherwise too close to tell if one is within that margin. Signs are counted likewise. A percentage is null where the mean size is within the margin. Agreement between methods doesn't show that they're right.", "quantities": [{"quantity": "adsorption energy, in eV", "methods_and_checks": ["Plane-wave PAW DFT, with one adsorbate in a periodic slab's cell. A learned potential proposed the poses, r²SCAN+rVV10 relaxed the best, and the other functionals took its lowest structure, which they relaxed again on metals and left as it was elsewhere, so another form may be lower in them. Each value is for the lowest structure found in which the adsorbate stays whole, counted from the clean slab and the free adsorbate, and is negative for binding. A member that reacted in every start, or in effect in its lowest structure, is missing. Reactions weren't searched for and no barrier was calculated, so a member with no remark on a lower product may be only metastable too. Members can also differ in their cell, as each one's coverage shows, and unlike surfaces in their slab's thickness and in how fully they're ended."], "members": [{"member": "AlMe3", "note": "0.8 per nm²; Al partly bonded to the surface's Cl at 2.81 Å; counted from the monomer, though its vapour can be largely dimers; the search also met a lower product of a reaction, at -1.80 eV in r²SCAN+rVV10; its class is unchecked against measurements", "r²SCAN+rVV10": -0.4, "rev-vdW-DF2": -0.35, "RPBE-D3": -0.31, "HSE06-D3": -0.44, "ωB97M-V": -0.41}, {"member": "GaMe3", "note": "0.8 per nm²; no bond to the surface; the search also met a lower product of a reaction, at -1.51 eV in r²SCAN+rVV10; its class is unchecked against measurements", "r²SCAN+rVV10": -0.37, "rev-vdW-DF2": -0.31, "RPBE-D3": -0.3, "HSE06-D3": -0.41, "ωB97M-V": -0.39}, {"member": "InMe3", "note": "0.8 per nm²; In partly bonded to the surface's Cl at 3.06 Å; the search also met a lower product of a reaction, at -1.91 eV in r²SCAN+rVV10; its class is unchecked against measurements", "r²SCAN+rVV10": -0.43, "rev-vdW-DF2": -0.35, "RPBE-D3": -0.33, "HSE06-D3": -0.47, "ωB97M-V": -0.43}], "agreement": {"margin": 0.05, "all methods": {"on_each_member's_sign": {"agree": 3, "disagree": 0}, "on_each_pair's_order": {"agree": 0, "disagree": 0, "too_close_to_tell": 3}}, "rev-vdW-DF2 against r²SCAN+rVV10": {"on_each_member's_sign": {"agree": 3, "disagree": 0}, "on_each_pair's_order": {"agree": 0, "disagree": 0, "too_close_to_tell": 3}, "mean_difference": 0.0633, "mean_absolute_difference_as_percent_of_the_mean_size": 15.8, "mean_absolute_difference_in_changes_between_members_as_percent_of_their_mean_size": null}, "RPBE-D3 against r²SCAN+rVV10": {"on_each_member's_sign": {"agree": 3, "disagree": 0}, "on_each_pair's_order": {"agree": 0, "disagree": 0, "too_close_to_tell": 3}, "mean_difference": 0.0867, "mean_absolute_difference_as_percent_of_the_mean_size": 21.7, "mean_absolute_difference_in_changes_between_members_as_percent_of_their_mean_size": null}, "HSE06-D3 against r²SCAN+rVV10": {"on_each_member's_sign": {"agree": 3, "disagree": 0}, "on_each_pair's_order": {"agree": 1, "disagree": 0, "too_close_to_tell": 2}, "mean_difference": -0.04, "mean_absolute_difference_as_percent_of_the_mean_size": 10.0, "mean_absolute_difference_in_changes_between_members_as_percent_of_their_mean_size": null}, "ωB97M-V against r²SCAN+rVV10": {"on_each_member's_sign": {"agree": 3, "disagree": 0}, "on_each_pair's_order": {"agree": 0, "disagree": 0, "too_close_to_tell": 3}, "mean_difference": -0.01, "mean_absolute_difference_as_percent_of_the_mean_size": 2.5, "mean_absolute_difference_in_changes_between_members_as_percent_of_their_mean_size": null}}}]}